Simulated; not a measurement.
{"series": "Paramagnetic pairs with Ti on a site of Ga in β-Ga₂O₃, at the charge +1", "what_changes": "its partner (a small v is a vacancy)", "about": "These values are gathered from the members' own records, and the series may have further members that aren't given here. A pair of members is compared in the methods that have both. The methods disagree on it if two put it in opposite orders, each by more than any stated margin, and it's otherwise too close to tell if one is within that margin. Signs are counted likewise. A percentage is null where the mean size is within the margin. Agreement between methods doesn't show that they're right.", "quantities": [{"quantity": "the principal hyperfine coupling of ⁶⁹Ga, for the shell and along the axis where it's largest in HSE06, in MHz", "methods_and_checks": ["These are calculated by DFT in VASP, in HSE06, a dielectric-dependent PBE0, r²SCAN and PBEsol, all at HSE06's static structure, with no spin–orbit coupling. Even in the hybrids, a small isotropic part can be off by tens of per cent or more for that reason, as each record's tests on radicals show. Each cell has one k-point. For the same spin density a coupling goes as 1/S. Against measured couplings, HSE06's median error in size was 7% for nuclei other than transition-metal guests' own, which passed our check, and 39% for those, which missed it: d³ and d⁵ ions were too small, and the d⁷ and d⁸ ions of Co, Ni and Cu too large."], "members": [{"member": "Be_Ga, S = 1/2", "note": "on site 1 of Ga's 2 kinds (4 O at a mean 1.84 Å in the crystal) and site 2 of Ga's 2 kinds (6 O at a mean 2.00 Å in the crystal)", "HSE06": -49.0, "DD-PBE0": -48.4, "r²SCAN": -50.3, "PBEsol": -52.8}, {"member": "Ca_Ga, S = 1/2", "note": "on site 2 of Ga's 2 kinds (6 O at a mean 2.00 Å in the crystal) and site 2 of Ga's 2 kinds (6 O at a mean 2.00 Å in the crystal)", "HSE06": -76.3, "DD-PBE0": -75.8, "r²SCAN": -76.7, "PBEsol": -57.4}, {"member": "F_O, S = 1/2", "note": "on site 1 of O's 3 kinds (3 Ga at a mean 1.91 Å in the crystal) and site 2 of Ga's 2 kinds (6 O at a mean 2.00 Å in the crystal); the PAW file's error in its metal's a is large. In PBEsol this coupling differs between the one k-point and a mesh by 21% of the larger.", "HSE06": 134.0, "DD-PBE0": 130.0, "r²SCAN": 205.0, "PBEsol": 312.0}, {"member": "Ge_Ga, S = 1/2", "note": "on site 1 of Ga's 2 kinds (4 O at a mean 1.84 Å in the crystal) and site 2 of Ga's 2 kinds (6 O at a mean 2.00 Å in the crystal); the PAW file's error in its metal's a is large. In PBEsol this coupling differs between the one k-point and a mesh by 38% of the larger.", "HSE06": 126.0, "DD-PBE0": 122.0, "r²SCAN": 195.0, "PBEsol": 306.0}, {"member": "H_i, S = 1/2", "note": "on site 2 of Ga's 2 kinds (6 O at a mean 2.00 Å in the crystal); the PAW file's error in its metal's a is large. In PBEsol this coupling differs between the one k-point and a mesh by 22% of the larger.", "HSE06": 129.0, "DD-PBE0": 125.0, "r²SCAN": 200.0, "PBEsol": 306.0}, {"member": "Hf_Ga, S = 1/2", "note": "on site 2 of Ga's 2 kinds (6 O at a mean 2.00 Å in the crystal) and site 2 of Ga's 2 kinds (6 O at a mean 2.00 Å in the crystal); the PAW file's error in its metal's a is large. In PBEsol this coupling differs between the one k-point and a mesh by 26% of the larger.", "HSE06": 119.0, "DD-PBE0": 116.0, "r²SCAN": 163.0, "PBEsol": 107.0}, {"member": "Li_Ga, S = 1", "note": "on site 1 of Ga's 2 kinds (4 O at a mean 1.84 Å in the crystal) and site 2 of Ga's 2 kinds (6 O at a mean 2.00 Å in the crystal)", "HSE06": -40.4, "DD-PBE0": -40.2, "r²SCAN": -41.4, "PBEsol": -36.9}, {"member": "Si_Ga, S = 1/2", "note": "on site 1 of Ga's 2 kinds (4 O at a mean 1.84 Å in the crystal) and site 2 of Ga's 2 kinds (6 O at a mean 2.00 Å in the crystal); the PAW file's error in its metal's a is large. In PBEsol this coupling differs between the one k-point and a mesh by 28% of the larger.", "HSE06": 126.0, "DD-PBE0": 121.0, "r²SCAN": 221.0, "PBEsol": 305.0}, {"member": "Sn_Ga, S = 1/2", "note": "on site 2 of Ga's 2 kinds (6 O at a mean 2.00 Å in the crystal) and site 2 of Ga's 2 kinds (6 O at a mean 2.00 Å in the crystal); the PAW file's error in its metal's a is large. In PBEsol this coupling differs between the one k-point and a mesh by 22% of the larger.", "HSE06": 131.0, "DD-PBE0": 127.0, "r²SCAN": 214.0, "PBEsol": 296.0}, {"member": "Zn_Ga, S = 1/2", "note": "on site 1 of Ga's 2 kinds (4 O at a mean 1.84 Å in the crystal) and site 2 of Ga's 2 kinds (6 O at a mean 2.00 Å in the crystal)", "HSE06": -66.4, "DD-PBE0": -66.3, "r²SCAN": -67.2, "PBEsol": -54.2}, {"member": "Zr_Ga, S = 1/2", "note": "on site 2 of Ga's 2 kinds (6 O at a mean 2.00 Å in the crystal) and site 2 of Ga's 2 kinds (6 O at a mean 2.00 Å in the crystal); a small coupling of Zr is rough; the PAW file's error in its metal's a is large. In PBEsol this coupling differs between the one k-point and a mesh by 21% of the larger.", "HSE06": 117.0, "DD-PBE0": 114.0, "r²SCAN": 154.0, "PBEsol": 103.0}, {"member": "v_Ga, S = 1/2", "note": "on site 1 of Ga's 2 kinds (4 O at a mean 1.84 Å in the crystal) and site 1 of Ga's 2 kinds (4 O at a mean 1.84 Å in the crystal); another state is close; has opposed spins", "HSE06": -83.0}]}, {"quantity": "the principal hyperfine coupling of ¹⁷O, for the shell and along the axis where it's largest in HSE06, in MHz", "methods_and_checks": ["These are calculated by DFT in VASP, in HSE06, a dielectric-dependent PBE0, r²SCAN and PBEsol, all at HSE06's static structure, with no spin–orbit coupling. Even in the hybrids, a small isotropic part can be off by tens of per cent or more for that reason, as each record's tests on radicals show. Each cell has one k-point. For the same spin density a coupling goes as 1/S. Against measured couplings, HSE06's median error in size was 7% for nuclei other than transition-metal guests' own, which passed our check, and 39% for those, which missed it: d³ and d⁵ ions were too small, and the d⁷ and d⁸ ions of Co, Ni and Cu too large."], "members": [{"member": "Be_Ga, S = 1/2", "note": "on site 1 of Ga's 2 kinds (4 O at a mean 1.84 Å in the crystal) and site 2 of Ga's 2 kinds (6 O at a mean 2.00 Å in the crystal)", "HSE06": -318.0, "DD-PBE0": -321.0, "r²SCAN": -349.0, "PBEsol": -217.0}, {"member": "Ca_Ga, S = 1/2", "note": "on site 2 of Ga's 2 kinds (6 O at a mean 2.00 Å in the crystal) and site 2 of Ga's 2 kinds (6 O at a mean 2.00 Å in the crystal)", "HSE06": -307.0, "DD-PBE0": -311.0, "r²SCAN": -304.0, "PBEsol": -176.0}, {"member": "F_O, S = 1/2", "note": "on site 1 of O's 3 kinds (3 Ga at a mean 1.91 Å in the crystal) and site 2 of Ga's 2 kinds (6 O at a mean 2.00 Å in the crystal); the PAW file's error in its metal's a is large. In PBEsol this coupling differs between the one k-point and a mesh by 15% of the larger.", "HSE06": 8.71, "DD-PBE0": 8.58, "r²SCAN": 5.46, "PBEsol": 5.12}, {"member": "Ge_Ga, S = 1/2", "note": "on site 1 of Ga's 2 kinds (4 O at a mean 1.84 Å in the crystal) and site 2 of Ga's 2 kinds (6 O at a mean 2.00 Å in the crystal); the PAW file's error in its metal's a is large", "HSE06": 8.44, "DD-PBE0": 8.3, "r²SCAN": 5.55, "PBEsol": 4.36}, {"member": "H_i, S = 1/2", "note": "on site 2 of Ga's 2 kinds (6 O at a mean 2.00 Å in the crystal); the PAW file's error in its metal's a is large. In PBEsol this coupling differs between the one k-point and a mesh by 18% of the larger.", "HSE06": 8.84, "DD-PBE0": 8.71, "r²SCAN": 5.68, "PBEsol": 5.56}, {"member": "Hf_Ga, S = 1/2", "note": "on site 2 of Ga's 2 kinds (6 O at a mean 2.00 Å in the crystal) and site 2 of Ga's 2 kinds (6 O at a mean 2.00 Å in the crystal); the PAW file's error in its metal's a is large. In PBEsol this coupling differs between the one k-point and a mesh by 29% of the larger.", "HSE06": 8.71, "DD-PBE0": 8.59, "r²SCAN": 6.01, "PBEsol": 6.0}, {"member": "Li_Ga, S = 1", "note": "on site 1 of Ga's 2 kinds (4 O at a mean 1.84 Å in the crystal) and site 2 of Ga's 2 kinds (6 O at a mean 2.00 Å in the crystal)", "HSE06": -156.0, "DD-PBE0": -158.0, "r²SCAN": -167.0, "PBEsol": -112.0}, {"member": "Si_Ga, S = 1/2", "note": "on site 1 of Ga's 2 kinds (4 O at a mean 1.84 Å in the crystal) and site 2 of Ga's 2 kinds (6 O at a mean 2.00 Å in the crystal); the PAW file's error in its metal's a is large", "HSE06": 8.23, "DD-PBE0": 8.1, "r²SCAN": 5.66, "PBEsol": 3.82}, {"member": "Sn_Ga, S = 1/2", "note": "on site 2 of Ga's 2 kinds (6 O at a mean 2.00 Å in the crystal) and site 2 of Ga's 2 kinds (6 O at a mean 2.00 Å in the crystal); the PAW file's error in its metal's a is large", "HSE06": 8.9, "DD-PBE0": 8.76, "r²SCAN": 5.88, "PBEsol": 4.93}, {"member": "Zn_Ga, S = 1/2", "note": "on site 1 of Ga's 2 kinds (4 O at a mean 1.84 Å in the crystal) and site 2 of Ga's 2 kinds (6 O at a mean 2.00 Å in the crystal)", "HSE06": -294.0, "DD-PBE0": -300.0, "r²SCAN": -293.0, "PBEsol": -190.0}, {"member": "Zr_Ga, S = 1/2", "note": "on site 2 of Ga's 2 kinds (6 O at a mean 2.00 Å in the crystal) and site 2 of Ga's 2 kinds (6 O at a mean 2.00 Å in the crystal); a small coupling of Zr is rough; the PAW file's error in its metal's a is large. In PBEsol this coupling differs between the one k-point and a mesh by 27% of the larger.", "HSE06": 8.64, "DD-PBE0": 8.5, "r²SCAN": 5.96, "PBEsol": 6.38}, {"member": "v_Ga, S = 1/2", "note": "on site 1 of Ga's 2 kinds (4 O at a mean 1.84 Å in the crystal) and site 1 of Ga's 2 kinds (4 O at a mean 1.84 Å in the crystal); another state is close; has opposed spins", "HSE06": -316.0}]}]}